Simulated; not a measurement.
{"formula": "Fr2NaSb", "space_group": "P6_3/mmc", "property": "Bader charges", "method": {"name": "r²SCAN+rVV10, with Bader's analysis of the density", "program": "our DFT code", "known_error": "In our tests on over 100 crystals, our DFT code's and VASP's mean charges of an element differed by 0.01 e in the median, and by about 0.3 e at most, in perchlorates, where our DFT code's match a calculation with all the electrons."}, "notes": ["A Bader charge is not an oxidation state: in a salt it's usually smaller, and in an alloy it also counts how the atoms share the space.", "Our own script averages the atoms' charges, and gives any maximum of the density on a bond between two like atoms of a non-metal or metalloid to those atoms.", "The values leave out spin–orbit coupling.", "The remaining notes are on the crystal's structure and ground state.", "Nearly all the compounds of Fr from which the hull is built are copies of like elements' compounds, so a missing competing phase is likelier than usual."], "caution": "The crystal's structure or ground state is in some doubt; see the notes after the results.", "structure": {"cell": {"a": 5.767, "c": 13.078}, "sites": [["Fr", "4f", "1/3", "2/3", 0.5891], ["Na", "2b", 0, 0, 0.25], ["Sb", "2c", "1/3", "2/3", 0.25]], "relaxed_in": "r²SCAN+rVV10", "starting_structure": "a guess, made by putting other elements into another crystal's structure, with its cell estimated from like compounds, by learned potentials and a fit to DFT's volumes"}, "values": {"mean_charges_e": {"Fr": 0.6, "Na": 0.76, "Sb": -1.95}, "mean_basin_volumes_Å3": {"Fr": 49.1, "Na": 14.1, "Sb": 71.8}}, "ground_state": {"method": "r²SCAN+rVV10", "program": "our DFT code", "energy_above_hull_meV_per_atom": 0, "magnetic_order": "none"}, "notes_on_the_results": {"notes": ["The basins leave out 2% of the cell, where the density is under 0.001 electrons per bohr³.", "The remaining notes are on the crystal's structure and ground state.", "In r²SCAN+rVV10, a gap as narrow as this crystal's is often half the real one, or less."]}, "run_times": {"this_property": ["Our DFT code, r²SCAN+rVV10 single point with Bader charges (8 atoms, 147 k-points): 31 s on 4 vCPUs (Intel Xeon)."]}}